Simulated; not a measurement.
{"series": "Pairs of Li on a site of Be with a defect on a site of Be in wurtzite BeO, at the charge 0", "what_changes": "the partner", "about": "These values are gathered from the members' own records, and the series may have further members that aren't given here. A pair of members is compared in the methods that have both. The methods disagree on it if two put it in opposite orders, each by more than any stated margin, and it's otherwise too close to tell if one is within that margin. Signs are counted likewise. A percentage is null where the mean size is within the margin. Agreement between methods doesn't show that they're right.", "quantities": [{"quantity": "the relaxation volume, in Å³", "methods_and_checks": ["Plane-wave PAW DFT, from supercells' stresses, with each method on its own lattice. Against measurements, and as a share of their mean size, HSE06 missed the volumes of 12 dopants in Si, Ge, GaAs and diamond by 20% on average, the pressure shifts of 16 levels in Si, Ge, GaAs and InP by 19%, and the traceless dipoles of 6 defects in Si and diamond by 26%, with every clear sign right. Most of those levels' shifts are largely the band's own. No other host was checked, and so no oxide or nitride."], "members": [{"member": "B on a site of Be", "HSE06": 1.8, "DD-r²SCAN": 1.6, "r²SCAN": 1.7, "HSEsol": 1.6}, {"member": "Li on a site of Be", "HSE06": 11.5, "DD-r²SCAN": 11.0, "r²SCAN": 11.3, "HSEsol": 11.0}, {"member": "a vacancy of Be", "HSE06": 7.1, "DD-r²SCAN": 7.8, "r²SCAN": 6.7}], "agreement": {"margin": 0.7, "all methods": {"on_each_member's_sign": {"agree": 3, "disagree": 0}, "on_each_pair's_order": {"agree": 3, "disagree": 0}}, "DD-r²SCAN against HSE06": {"on_each_member's_sign": {"agree": 3, "disagree": 0}, "on_each_pair's_order": {"agree": 3, "disagree": 0}, "mean_difference": 0.0, "mean_absolute_difference_as_percent_of_the_mean_size": 6.9, "mean_absolute_difference_in_changes_between_members_as_percent_of_their_mean_size": 12.4}, "r²SCAN against HSE06": {"on_each_member's_sign": {"agree": 3, "disagree": 0}, "on_each_pair's_order": {"agree": 3, "disagree": 0}, "mean_difference": -0.233, "mean_absolute_difference_as_percent_of_the_mean_size": 3.4, "mean_absolute_difference_in_changes_between_members_as_percent_of_their_mean_size": 3.1}, "HSEsol against HSE06": {"on_each_member's_sign": {"agree": 2, "disagree": 0}, "on_each_pair's_order": {"agree": 1, "disagree": 0}, "mean_difference": -0.35, "mean_absolute_difference_as_percent_of_the_mean_size": 5.3, "mean_absolute_difference_in_changes_between_members_as_percent_of_their_mean_size": 3.1}}}]}